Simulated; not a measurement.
{"material": "Pca2₁ ZrO₂(210) on R-3m LiCoO₂(0001)", "family": "junctions of semiconductors and insulators", "design": {"substrate": "LiCoO2", "film": "ZrO2 Pca2_1", "fit": 1}, "method": "One abrupt interface between two stoichiometric slabs in vacuum, at 0 K, with the film strained to the substrate. Indices are on the axes of each space group's standard setting. Each crystal was relaxed beforehand in r²SCAN+rVV10 in VASP. The learned potential PET-MAD ranked its faces and endings, and with D3 chose the arrangement, and but for magnetic metals and some other magnets set the film's thinning and inner displacements and each slab's far face, which DFT holds as they are. r²SCAN+rVV10 in our DFT code (PAW, 480 eV, dipole correction) relaxed up to 6 Å on each side of the interface, and the same atoms of each slab alone, for up to three pairs of endings. The values are those of the pair with the highest work of separation less the cost of its two cuts, which is the potential's less what the bare slabs gain in DFT. Band edges are those of the unstrained bulk crystals in HSE06, plus any spin–orbit shift from r²SCAN in VASP, lined up by the atoms' potentials in each slab's middle, and followed to the interface along any field there.", "check_against_measurements": {"summary": "The valence offsets were compared with published measurements on 103 pairs, whatever face was measured, and the conduction offsets on 40, many of them derived from measured gaps. They were 0.91 and 0.93 eV off (root mean square). Half of the valence offsets were within 0.38 eV, but 19 missed by over 1 eV, and the worst by 3.9 eV. Sorted afterwards, those with a face that is said to be made neutral by a partly filled plane, or with a warning of a field, did no better than predicting no change, and those with a gap of over 6 eV were about 1.2 eV off. The work and the dipole are unchecked. About a fifth of the library was added after this comparison: most of its magnets, ordered alloys and semimetals, every crystal of over 24 atoms, and those with Pr, Nd or a noble gas.", "properties": {"valence offset": {"bar": "missed, with a mean error in a change of 0.92 eV, against a bar of 0.35 and 1.76 for predicting no change", "least_change_taken_as_resolved": "0.95 eV"}, "conduction offset": {"bar": "missed, with a mean error in a change of 0.70 eV, against a bar of 0.35 and 1.42 for predicting no change", "least_change_taken_as_resolved": "0.95 eV"}}}, "known_limit": "Our DFT code often warns that a k-mesh, which is shifted off Γ, lacks the crystal's symmetry. For 107 bulk crystals with that warning, the HSE06 gaps were within 0.1 eV of VASP's. Its effect on the slabs is untested.", "warnings": ["LiCoO₂ is taken to have no magnetic order, and so has no spin here, whether or not r²SCAN would give it a moment.", "Nothing tests how far the two crystals would react in time, or whether this interface could be grown. Other faces, endings or oxygen contents can give very different values."], "caution": "Some of these results are doubtful; see the notes after them.", "substrate": {"formula": "LiCoO2", "space_group": "R-3m", "lattice_lengths_A": [2.803, 2.803, 13.86], "face": "(0001)", "cells_in_the_ending": 2, "outer_planes_before_relaxing": "Li, O₂ at 1.3 Å, Co₂ at 2.3 Å", "on_the_relaxed_bare_face": "each element's outermost atom lies at a depth of 0.0 Å for Li, 0.9 Å for O and 1.9 Å for Co", "hse06_gap_eV": 4.25, "r2scan_rvv10_gap_without_spin_orbit_coupling_eV": 1.92, "spin_orbit_coupling_included": false, "bare_ionisation_energy_eV": 4.05, "bare_electron_affinity_eV": -0.21}, "film": {"formula": "ZrO2", "space_group": "Pca2_1", "lattice_lengths_A": [5.272, 5.064, 5.085], "face": "(210)", "cells_in_the_ending": 1, "outer_planes_before_relaxing": "ZrO, ZrO at 0.3 Å, O₃ at 0.7 Å, O₂ at 1.1 Å", "on_the_relaxed_bare_face": "each element's outermost atom lies at a depth of 0.0 Å for O and 0.6 Å for Zr", "note": "The lattice lengths are the unstrained crystal's, and the bare levels the strained film's.", "hse06_gap_eV": 5.5, "r2scan_rvv10_gap_without_spin_orbit_coupling_eV": 4.39, "spin_orbit_coupling_included": true, "bare_ionisation_energy_eV": 7.35, "bare_electron_affinity_eV": 1.85}, "fit": "1 cell of ZrO₂(210) on 8 of LiCoO₂(0001), with [001] along [1-100], in 54.4 Å² and 224 atoms; the film is strained by −1.8% and −4.5% in the plane and +2.4% along its normal", "values": {"valence_offset_eV": -0.08, "conduction_offset_eV": 1.17, "work_of_separation_J_per_m2": 2.17, "shortest_distance_across_A": 1.8, "interface_dipole_eV": 3.23, "alignment": "between types I and II, as the two valence edges are nearly level"}, "standard_errors": {}, "definitions": {"valence_offset_eV": "The film's valence edge less the substrate's.", "conduction_offset_eV": "The film's conduction edge less the substrate's.", "work_of_separation_J_per_m2": "The energy to part the interface into two relaxed slabs, with the film still strained.", "shortest_distance_across_A": "The shortest distance between an atom of the substrate and one of the film.", "interface_dipole_eV": "How far joining raises the film's levels against the substrate's, from where a common vacuum level puts them."}, "search": ["the learned potential PET-MAD, with D3's dispersion, relaxed 32 placings, and has a work of separation of 2.30 J/m² for this one", "LiCoO₂(0001) is made neutral by a partly filled outer plane, and ends, before relaxing and in 2 cells of its face, in Li, O₂ at 1.3 Å, Co₂ at 2.3 Å", "ZrO₂ ends, before relaxing and in one cell of its face, in ZrO, ZrO at 0.3 Å, O₃ at 0.7 Å, O₂ at 1.1 Å"], "other_endings": [], "bonding": "shortest distance across 1.80 Å (O–Li, the film's atom first); contacts within 1.17 times their covalent radii and 0.7 Å of both atoms' shortest: O–Li 16.5 per nm² at 1.80–2.01 Å, Zr–O 9.2 per nm² at 2.26–2.78 Å", "structure": {"cell_A": [[-4.205, -2.428, 0.0], [5.606, -9.71, 0.0], [0.0, 0.0, 51.2]], "symbols": "Li O O Co Co O O Li Li O O Co Co O O Li Li O O Co Co O O Li Li O O Co Co O O Li Li O O Co Co O O Li Li O O Co Co O O Li Li O O Co Co O O Li Li O O Co Co O O Li Li O O Co Co O O Li Li O O Co Co O O Li Li O O Co Co O O Li Li O O Co Co O O Li Li O O Co Co O O Li Li O O Co Co O O Li Li O O Co Co O O Li Li O O Co Co O O Li O Zr Zr O O O O O O Zr Zr O O Zr Zr O O O O O O Zr Zr O O Zr Zr O O O O O O Zr Zr O O Zr Zr O O O O O O Zr Zr O O Zr Zr O O O O O O Zr Zr O O Zr Zr O O O O O O Zr Zr O O Zr Zr O O O O O O Zr Zr O O Zr Zr O O O O O O Zr Zr O", "substrate_atoms": 128, "positions_from_the_learned_potential_A": [[1.36, -8.93, 6.85], [0.01, -9.7, 7.8], [1.38, -7.29, 7.73], [2.81, -8.09, 8.75], [-0.01, -8.1, 8.8], [1.42, -8.89, 9.8], [2.79, -6.48, 9.78], [1.4, -7.28, 11.09], [0.0, -9.71, 11.1], [-0.0, -8.09, 12.4], [2.8, -8.09, 12.4], [2.8, -6.47, 13.42], [1.4, -8.9, 13.42], [1.4, -7.28, 14.44], [0.0, -9.71, 14.44], [2.8, -8.09, 15.73], [0.0, -8.09, 15.73], [1.4, -8.9, 17.02], [2.8, -6.47, 17.02], [0.0, -9.71, 18.04], [1.4, -7.28, 18.04], [2.8, -8.09, 19.06], [0.0, -8.09, 19.06], [2.79, -6.47, 20.37], [1.4, -8.9, 20.37], [1.4, -7.29, 21.68], [4.2, -7.3, 21.69], [-0.02, -8.1, 22.68], [2.79, -8.11, 22.71], [2.79, -6.45, 23.71], [1.38, -8.91, 23.68], [1.36, -7.2, 24.64], [-0.04, -6.5, 6.85], [-1.39, -7.28, 7.8], [-0.02, -4.87, 7.73], [1.41, -5.66, 8.75], [-1.41, -5.67, 8.8], [0.01, -6.47, 9.8], [1.39, -4.06, 9.78], [0.0, -4.86, 11.09], [-1.4, -7.28, 11.1], [-1.4, -5.66, 12.4], [1.4, -5.66, 12.4], [1.4, -4.05, 13.42], [0.0, -6.47, 13.42], [0.0, -4.86, 14.44], [-1.4, -7.28, 14.44], [1.4, -5.66, 15.73], [-1.4, -5.66, 15.73], [-0.0, -6.47, 17.02], [1.4, -4.05, 17.02], [-1.4, -7.28, 18.04], [0.0, -4.86, 18.04], [1.4, -5.66, 19.06], [-1.4, -5.66, 19.06], [1.4, -4.05, 20.36], [-0.01, -6.47, 20.36], [0.01, -4.84, 21.65], [2.78, -4.87, 21.65], [-1.4, -5.64, 22.65], [1.4, -5.65, 22.67], [1.45, -4.06, 23.71], [-0.06, -6.46, 23.67], [-0.5, -3.58, 25.26], [-1.44, -4.07, 6.85], [-2.79, -4.85, 7.8], [-1.42, -2.44, 7.73], [0.01, -3.23, 8.75], [-2.81, -3.24, 8.8], [-1.39, -4.04, 9.8], [-0.02, -1.63, 9.78], [-1.4, -2.43, 11.09], [-2.8, -4.85, 11.1], [-2.8, -3.24, 12.4], [-0.0, -3.24, 12.4], [0.0, -1.62, 13.42], [-1.4, -4.05, 13.42], [-1.4, -2.43, 14.44], [-2.8, -4.86, 14.44], [0.0, -3.24, 15.73], [-2.8, -3.24, 15.73], [-1.4, -4.05, 17.02], [-0.0, -1.62, 17.02], [-2.8, -4.86, 18.04], [-1.4, -2.43, 18.04], [0.0, -3.24, 19.06], [-2.8, -3.24, 19.06], [0.01, -1.62, 20.37], [-1.4, -4.04, 20.36], [-1.37, -2.43, 21.65], [-2.8, -4.83, 21.65], [-2.79, -3.24, 22.66], [0.01, -3.23, 22.69], [-0.01, -1.61, 23.67], [-1.39, -4.05, 23.61], [-3.46, -2.89, 24.94], [-2.85, -1.64, 6.85], [-4.19, -2.42, 7.8], [2.79, -9.72, 7.73], [-1.39, -0.81, 8.75], [1.39, -10.52, 8.8], [-2.79, -1.61, 9.8], [4.19, -8.91, 9.78], [2.81, -9.71, 11.09], [-4.2, -2.43, 11.1], [1.4, -10.52, 12.4], [4.2, -10.52, 12.4], [4.2, -8.9, 13.42], [2.8, -11.33, 13.42], [2.8, -9.71, 14.44], [1.4, -12.14, 14.44], [4.2, -10.52, 15.73], [1.4, -10.52, 15.73], [2.8, -11.33, 17.02], [4.2, -8.9, 17.02], [1.4, -12.14, 18.04], [2.8, -9.71, 18.04], [4.2, -10.52, 19.06], [1.4, -10.52, 19.06], [4.21, -8.89, 20.37], [2.79, -11.33, 20.37], [2.78, -9.71, 21.68], [5.6, -9.7, 21.66], [1.39, -10.52, 22.71], [-1.39, -0.82, 22.66], [4.19, -8.96, 23.76], [2.8, -11.3, 23.69], [0.32, -9.64, 25.27], [3.63, -8.98, 44.31], [5.33, -9.5, 43.49], [0.96, -5.62, 43.68], [1.04, -3.79, 44.35], [2.78, -6.4, 43.47], [0.72, -7.72, 43.3], [-0.45, -1.74, 43.28], [-2.51, -2.98, 43.18], [-0.87, -5.82, 42.88], [-2.71, -4.94, 42.81], [2.52, -8.37, 42.72], [1.64, -10.28, 42.51], [1.42, -4.98, 41.8], [-0.66, -7.75, 41.8], [-1.52, -2.02, 41.53], [4.12, -9.59, 41.72], [0.4, -2.72, 41.08], [-1.65, -4.05, 40.89], [3.17, -7.24, 40.96], [1.14, -8.5, 40.78], [-3.3, -2.19, 40.49], [0.86, -10.51, 40.43], [0.19, -4.65, 40.12], [-0.73, -6.5, 40.15], [-0.96, -1.49, 39.39], [-3.05, -3.93, 39.33], [2.01, -7.72, 39.06], [1.6, -5.76, 39.0], [3.91, -8.58, 38.72], [1.83, -9.87, 38.6], [0.9, -3.4, 38.52], [-1.15, -4.68, 38.39], [0.1, -8.12, 38.16], [-1.36, -6.75, 38.06], [3.64, -10.54, 37.77], [-3.07, -2.66, 37.76], [2.49, -7.43, 36.96], [0.43, -9.82, 36.95], [-0.2, -3.91, 36.67], [-0.66, -1.96, 36.56], [1.71, -4.76, 36.33], [-0.37, -6.05, 36.2], [4.3, -9.29, 36.13], [2.25, -10.57, 36.0], [-2.1, -4.3, 35.77], [-3.57, -2.93, 35.66], [1.44, -6.72, 35.38], [0.33, -8.55, 35.37], [0.29, -3.61, 34.57], [-1.78, -6.0, 34.56], [3.2, -9.8, 34.27], [2.74, -7.85, 34.17], [-0.5, -0.94, 33.93], [-2.58, -2.23, 33.81], [2.1, -5.47, 33.74], [0.05, -6.75, 33.6], [1.3, -10.19, 33.37], [-0.17, -8.82, 33.27], [-0.77, -2.9, 32.99], [-1.87, -4.73, 32.98], [3.69, -9.5, 32.17], [1.62, -11.89, 32.16], [1.0, -5.98, 31.88], [0.54, -4.03, 31.77], [2.9, -6.83, 31.54], [0.82, -8.12, 31.41], [-0.11, -1.65, 31.34], [-2.15, -3.02, 31.23], [-0.81, -6.29, 30.98], [-2.41, -5.1, 30.81], [2.61, -8.86, 30.58], [1.61, -10.69, 30.59], [1.63, -5.17, 29.73], [-0.57, -8.08, 29.79], [-1.32, -2.16, 29.62], [3.98, -9.92, 29.28], [0.54, -2.71, 28.97], [-1.35, -4.3, 28.96], [3.1, -7.51, 29.01], [1.18, -9.05, 28.85], [-3.04, -2.38, 28.53], [0.86, -11.0, 28.17], [0.49, -4.81, 28.06], [0.06, -6.82, 28.35], [-0.33, -0.67, 26.63], [-2.67, -4.05, 27.29], [1.74, -7.87, 27.3], [1.94, -5.82, 26.76], [3.62, -8.33, 26.54], [1.85, -10.04, 26.52], [0.97, -3.44, 26.48], [-0.91, -5.11, 26.43], [0.27, -7.84, 25.91], [-1.46, -6.81, 25.56], [3.58, -10.3, 25.6], [-1.99, -2.63, 26.0]], "relaxed_positions_A": [[1.36, -8.93, 6.85], [0.01, -9.7, 7.8], [1.38, -7.29, 7.73], [2.81, -8.09, 8.75], [-0.01, -8.1, 8.8], [1.42, -8.89, 9.8], [2.79, -6.48, 9.78], [1.4, -7.28, 11.09], [0.0, -9.71, 11.1], [0.0, -8.09, 12.4], [2.8, -8.09, 12.4], [2.8, -6.47, 13.42], [1.4, -8.9, 13.42], [1.4, -7.28, 14.44], [0.0, -9.71, 14.44], [2.8, -8.09, 15.73], [0.0, -8.09, 15.73], [1.4, -8.9, 17.02], [2.8, -6.47, 17.02], [0.0, -9.71, 18.04], [1.4, -7.28, 18.04], [2.8, -8.09, 19.06], [0.0, -8.09, 19.06], [2.8, -6.48, 20.36], [1.4, -8.9, 20.37], [1.4, -7.29, 21.66], [4.2, -7.3, 21.67], [-0.02, -8.1, 22.67], [2.8, -8.11, 22.7], [2.79, -6.45, 23.7], [1.39, -8.91, 23.67], [1.37, -7.22, 24.63], [-0.04, -6.5, 6.85], [-1.39, -7.28, 7.8], [-0.02, -4.87, 7.73], [1.41, -5.66, 8.75], [-1.41, -5.67, 8.8], [0.01, -6.47, 9.8], [1.39, -4.06, 9.78], [0.0, -4.86, 11.09], [-1.4, -7.28, 11.1], [-1.4, -5.66, 12.4], [1.4, -5.66, 12.4], [1.4, -4.05, 13.42], [0.0, -6.47, 13.42], [0.0, -4.86, 14.44], [-1.4, -7.28, 14.44], [1.4, -5.66, 15.73], [-1.4, -5.66, 15.73], [0.0, -6.47, 17.02], [1.4, -4.05, 17.02], [-1.4, -7.28, 18.04], [0.0, -4.86, 18.04], [1.4, -5.66, 19.06], [-1.4, -5.66, 19.06], [1.4, -4.05, 20.36], [-0.0, -6.47, 20.36], [0.02, -4.84, 21.63], [2.79, -4.87, 21.64], [-1.4, -5.65, 22.64], [1.4, -5.66, 22.66], [1.46, -4.07, 23.7], [-0.06, -6.47, 23.67], [-0.52, -3.57, 25.28], [-1.44, -4.07, 6.85], [-2.79, -4.85, 7.8], [-1.42, -2.44, 7.73], [0.01, -3.23, 8.75], [-2.81, -3.24, 8.8], [-1.39, -4.04, 9.8], [-0.02, -1.63, 9.78], [-1.4, -2.43, 11.09], [-2.8, -4.85, 11.1], [-2.8, -3.24, 12.4], [0.0, -3.24, 12.4], [0.0, -1.62, 13.42], [-1.4, -4.05, 13.42], [-1.4, -2.43, 14.44], [-2.8, -4.86, 14.44], [0.0, -3.24, 15.73], [-2.8, -3.24, 15.73], [-1.4, -4.05, 17.02], [0.0, -1.62, 17.02], [-2.8, -4.86, 18.04], [-1.4, -2.43, 18.04], [0.0, -3.24, 19.06], [-2.8, -3.24, 19.06], [0.01, -1.62, 20.36], [-1.39, -4.04, 20.35], [-1.38, -2.43, 21.64], [-2.8, -4.83, 21.64], [-2.78, -3.24, 22.66], [0.01, -3.23, 22.68], [-0.0, -1.61, 23.66], [-1.39, -4.06, 23.61], [-3.49, -2.88, 24.95], [-2.85, -1.64, 6.85], [-4.19, -2.42, 7.8], [2.79, -9.72, 7.73], [-1.39, -0.81, 8.75], [1.39, -10.52, 8.8], [-2.79, -1.61, 9.8], [4.19, -8.91, 9.78], [2.81, -9.71, 11.09], [-4.2, -2.43, 11.1], [1.4, -10.52, 12.4], [4.2, -10.52, 12.4], [4.2, -8.9, 13.42], [2.8, -11.33, 13.42], [2.8, -9.71, 14.44], [1.4, -12.14, 14.44], [4.2, -10.52, 15.73], [1.4, -10.52, 15.73], [2.8, -11.33, 17.02], [4.2, -8.9, 17.02], [1.4, -12.14, 18.04], [2.8, -9.71, 18.04], [4.2, -10.52, 19.06], [1.4, -10.52, 19.06], [4.21, -8.9, 20.36], [2.8, -11.33, 20.36], [2.78, -9.71, 21.67], [5.61, -9.7, 21.66], [1.4, -10.52, 22.69], [-1.39, -0.82, 22.66], [4.19, -8.96, 23.76], [2.8, -11.29, 23.69], [0.31, -9.63, 25.26], [3.63, -8.98, 44.32], [5.32, -9.5, 43.5], [0.96, -5.62, 43.69], [1.03, -3.79, 44.36], [2.78, -6.4, 43.47], [0.72, -7.72, 43.3], [-0.46, -1.74, 43.29], [-2.51, -2.98, 43.18], [-0.87, -5.82, 42.88], [-2.72, -4.95, 42.82], [2.52, -8.37, 42.73], [1.64, -10.28, 42.51], [1.41, -4.98, 41.81], [-0.66, -7.75, 41.81], [-1.52, -2.02, 41.54], [4.12, -9.59, 41.73], [0.4, -2.72, 41.09], [-1.65, -4.05, 40.9], [3.17, -7.24, 40.97], [1.14, -8.5, 40.79], [-3.3, -2.19, 40.49], [0.86, -10.52, 40.44], [0.19, -4.65, 40.13], [-0.73, -6.51, 40.15], [-0.96, -1.5, 39.4], [-3.05, -3.93, 39.34], [2.01, -7.72, 39.07], [1.59, -5.76, 39.0], [3.91, -8.58, 38.73], [1.83, -9.87, 38.6], [0.9, -3.41, 38.53], [-1.15, -4.68, 38.4], [0.1, -8.12, 38.17], [-1.37, -6.75, 38.06], [3.64, -10.54, 37.78], [-3.07, -2.66, 37.77], [2.49, -7.43, 36.97], [0.43, -9.82, 36.96], [-0.2, -3.91, 36.68], [-0.66, -1.96, 36.57], [1.7, -4.76, 36.34], [-0.37, -6.05, 36.21], [4.3, -9.3, 36.14], [2.25, -10.57, 36.01], [-2.1, -4.3, 35.78], [-3.57, -2.93, 35.67], [1.43, -6.72, 35.39], [0.33, -8.55, 35.38], [0.28, -3.61, 34.57], [-1.78, -6.0, 34.56], [3.2, -9.8, 34.28], [2.74, -7.85, 34.17], [-0.5, -0.94, 33.94], [-2.58, -2.23, 33.81], [2.1, -5.48, 33.74], [0.04, -6.75, 33.61], [1.3, -10.19, 33.38], [-0.17, -8.82, 33.27], [-0.77, -2.9, 32.99], [-1.87, -4.73, 32.98], [3.68, -9.5, 32.18], [1.62, -11.89, 32.17], [1.0, -5.98, 31.89], [0.54, -4.03, 31.78], [2.9, -6.83, 31.55], [0.82, -8.12, 31.42], [-0.11, -1.66, 31.35], [-2.15, -3.03, 31.24], [-0.81, -6.29, 30.99], [-2.42, -5.11, 30.8], [2.61, -8.86, 30.58], [1.61, -10.69, 30.6], [1.63, -5.14, 29.73], [-0.57, -8.08, 29.79], [-1.33, -2.15, 29.63], [3.97, -9.91, 29.28], [0.53, -2.7, 28.97], [-1.36, -4.3, 28.97], [3.1, -7.51, 29.01], [1.18, -9.05, 28.85], [-3.04, -2.37, 28.53], [0.86, -11.0, 28.16], [0.49, -4.8, 28.05], [0.07, -6.81, 28.37], [-0.34, -0.68, 26.63], [-2.68, -4.05, 27.29], [1.73, -7.86, 27.31], [1.95, -5.8, 26.77], [3.61, -8.33, 26.53], [1.84, -10.05, 26.51], [0.96, -3.43, 26.48], [-0.91, -5.11, 26.43], [0.26, -7.84, 25.91], [-1.47, -6.8, 25.55], [3.57, -10.29, 25.59], [-2.0, -2.62, 26.0]], "largest_force_eV_per_A": 0.07}, "notes_on_the_results": {"warnings": ["LiCoO₂'s bare levels, and so the dipole, are those of its partly filled plane, and may be far from a real surface's. So may the line-up, where the crystals hardly bond.", "In the slab of ZrO₂, the elements' potentials have shifted from the bulk's by amounts that differ by 0.31 eV, and their mean places its edges.", "The joined cell has rearranged, moving an atom of Li in LiCoO₂ by 2.5 Å and an atom of O in ZrO₂ by 1.5 Å, and another search could end elsewhere."]}, "run_times": ["structure search with the learned potential PET-MAD and D3 (224 atoms): 720 s on 16 vCPUs (AMD EPYC).", "r²SCAN+rVV10 potentials and edges of a bulk crystal in our DFT code, 2 runs (4 to 12 atoms): 6 to 8 s each on 16 vCPUs (AMD EPYC, Intel Xeon).", "HSE06 band edges of a bulk crystal in our DFT code, 2 runs (4 to 12 atoms): 6 to 8 s each on 16 vCPUs (AMD EPYC).", "r²SCAN+rVV10 relaxation of a slab in our DFT code, 3 runs (96 to 224 atoms): 150 to 647 s each on 16 vCPUs (AMD EPYC, Intel Xeon).", "r²SCAN+rVV10 single point of a slab in our DFT code, 3 runs (96 to 224 atoms): 63 to 204 s each on 16 vCPUs (AMD EPYC, Intel Xeon)."]}